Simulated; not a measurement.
{"formula": "ScGaTe3", "space_group": "Pnma", "property": "band gap", "method": {"name": "HSE06, without phonons or spin–orbit coupling, but for the values that name the coupling", "program": "dft", "known_error": "In our tests on 150 semiconductors to which it gave 1 to 4 eV, HSE06 missed the measured gap by 0.3 eV on average, and was up to about 1 eV too narrow in ionic ones."}, "notes": ["The change that spin–orbit coupling makes to the gap is from HSE06 made self-consistent with it.", "HSE06's band edges weren't searched for again with the coupling, so its gap with that may really be narrower.", "In our tests on 16 gaps under 4 eV, HSE06 with the coupling was 0.2 eV narrower than measured on average, and it can be 1 eV narrower in an ionic crystal."], "caution": "The crystal's structure or ground state is in some doubt; see the notes after the results.", "values": {"band_gap_eV": 1.31, "gap_type": "direct", "valence_top_at": "Γ", "conduction_bottom_at": "Γ", "least_direct_gap_eV": 1.31, "band_gap_with_spin_orbit_eV": 1.04, "least_direct_gap_with_spin_orbit_eV": 1.04}, "structure": {"cell": {"a": 11.172, "b": 4.126, "c": 13.683}, "sites": [["Sc", "4c", 0.1053, 0.25, 0.1196], ["Ga", "4c", 0.2724, 0.25, 0.7938], ["Te", "4c", 0.0811, 0.25, 0.9031], ["Te", "4c", 0.0866, 0.25, 0.3337], ["Te", "4c", 0.2138, 0.25, 0.6093]], "relaxed_in": "r²SCAN+rVV10", "starting_structure": "a guess, made by putting other elements into another crystal's structure, and relaxing or resizing it with learned potentials"}, "ground_state": {"method": "r²SCAN+rVV10", "program": "dft", "energy_above_hull_meV_per_atom": 0, "band_gap_eV": 0.89, "band_gap_with_spin_orbit_eV": 0.66, "magnetic_order": "none"}, "notes_on_the_results": {"notes": ["The remaining notes are on the crystal's structure and ground state.", "The ground state's band edges weren't searched for again with spin–orbit coupling, so its gap with that may be too wide."]}, "run_times": {"this_property": ["HSE06 single point with band energies (20 atoms, 24 k-points, bands at 4 k-points): 35 s on 32 vCPUs (AMD EPYC).", "HSE06 single point (20 atoms, 6 k-points): 13 s on 16 vCPUs (AMD EPYC).", "HSE06+SOC single point (20 atoms, 6 k-points): 57 s on 32 vCPUs (AMD EPYC).", "Together these used 53 vCPU-minutes."]}}